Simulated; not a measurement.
{"series": "Adsorption of SiH2I2 on the hydroxylated (100) faces of Si and Ge", "what_changes": "the share of Ge", "about": "These values are gathered from the members' own records, and the series may have further members that aren't given here. A pair of members is compared in the methods that have both. The methods disagree on it if two put it in opposite orders, each by more than any stated margin, and it's otherwise too close to tell if one is within that margin. Signs are counted likewise. A percentage is null where the mean size is within the margin. Agreement between methods doesn't show that they're right.", "quantities": [{"quantity": "adsorption energy, in eV", "methods_and_checks": ["Plane-wave PAW DFT, with one adsorbate in a periodic slab's cell. A learned potential proposed the poses, r²SCAN+rVV10 relaxed the best, and the other functionals took its lowest structure, which they relaxed again on metals and left as it was elsewhere, so another form may be lower in them. Each value is for the lowest structure found in which the adsorbate stays whole, counted from the clean slab and the free adsorbate, and is negative for binding. A member that reacted in every start, or in effect in its lowest structure, is missing. Reactions weren't searched for and no barrier was calculated, so a member with no remark on a lower product may be only metastable too. Members can also differ in their cell, as each one's coverage shows, and unlike surfaces in their slab's thickness and in how fully they're ended."], "members": [{"member": "Si(100)-(2×1), with one OH and one H on each dimer, and every OH on the same side of the row", "note": "0.8 per nm²; hydrogen-bonded; counted from a metastable form of the clean slab; its class is unchecked against measurements", "r²SCAN+rVV10": -0.51, "rev-vdW-DF2": -0.5, "RPBE-D3": -0.48, "HSE06-D3": -0.69, "ωB97M-V": -0.59}, {"member": "Si₀.₅Ge₀.₅(100), with OH on each dimer's Si and H on its Ge, on alternate sides of the row", "note": "0.8 per nm²; hydrogen-bonded; the search also met a lower product of a reaction, at -0.73 eV in r²SCAN+rVV10; its class is unchecked against measurements", "r²SCAN+rVV10": -0.55, "rev-vdW-DF2": -0.52, "RPBE-D3": -0.52, "HSE06-D3": -0.73, "ωB97M-V": -0.61}, {"member": "Ge(100)-(2×1), with one OH and one H on each dimer, and every OH on the same side of the row", "note": "0.8 per nm²; Si bonded to the surface's O at 1.93 Å, hydrogen-bonded; the search also met a lower product of a reaction, at -2.78 eV in r²SCAN+rVV10; its class is unchecked against measurements", "r²SCAN+rVV10": -0.65, "rev-vdW-DF2": -0.62, "RPBE-D3": -0.48, "HSE06-D3": -0.85, "ωB97M-V": -0.72}], "agreement": {"margin": 0.05, "all methods": {"on_each_member's_sign": {"agree": 3, "disagree": 0}, "on_each_pair's_order": {"agree": 0, "disagree": 0, "too_close_to_tell": 3}}, "rev-vdW-DF2 against r²SCAN+rVV10": {"on_each_member's_sign": {"agree": 3, "disagree": 0}, "on_each_pair's_order": {"agree": 2, "disagree": 0, "too_close_to_tell": 1}, "mean_difference": 0.0233, "mean_absolute_difference_as_percent_of_the_mean_size": 4.1, "mean_absolute_difference_in_changes_between_members_as_percent_of_their_mean_size": 14.3}, "RPBE-D3 against r²SCAN+rVV10": {"on_each_member's_sign": {"agree": 3, "disagree": 0}, "on_each_pair's_order": {"agree": 0, "disagree": 0, "too_close_to_tell": 3}, "mean_difference": 0.0767, "mean_absolute_difference_as_percent_of_the_mean_size": 13.5, "mean_absolute_difference_in_changes_between_members_as_percent_of_their_mean_size": 100.0}, "HSE06-D3 against r²SCAN+rVV10": {"on_each_member's_sign": {"agree": 3, "disagree": 0}, "on_each_pair's_order": {"agree": 2, "disagree": 0, "too_close_to_tell": 1}, "mean_difference": -0.187, "mean_absolute_difference_as_percent_of_the_mean_size": 32.7, "mean_absolute_difference_in_changes_between_members_as_percent_of_their_mean_size": 14.3}, "ωB97M-V against r²SCAN+rVV10": {"on_each_member's_sign": {"agree": 3, "disagree": 0}, "on_each_pair's_order": {"agree": 2, "disagree": 0, "too_close_to_tell": 1}, "mean_difference": -0.07, "mean_absolute_difference_as_percent_of_the_mean_size": 12.3, "mean_absolute_difference_in_changes_between_members_as_percent_of_their_mean_size": 14.3}}}]}